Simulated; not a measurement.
{"material": "Pca2₁ HfO₂(110) on Fm-3m Cs₂ZrCl₆(110)", "family": "junctions of semiconductors and insulators", "design": {"substrate": "Cs2ZrCl6", "film": "HfO2 Pca2_1", "fit": 1}, "method": "One abrupt interface between two stoichiometric slabs in vacuum, at 0 K, with the film strained to the substrate. Indices are on the axes of each space group's standard setting. Each crystal was relaxed beforehand in r²SCAN+rVV10 in VASP. The learned potential PET-MAD ranked its faces and endings, and with D3 chose the arrangement, and but for magnetic metals and some other magnets set the film's thinning and inner displacements and each slab's far face, which DFT holds as they are. r²SCAN+rVV10 in our DFT code (PAW, 480 eV, dipole correction) relaxed up to 6 Å on each side of the interface, and the same atoms of each slab alone, for up to three pairs of endings. The values are those of the pair with the highest work of separation less the cost of its two cuts, which is the potential's less what the bare slabs gain in DFT. Band edges are those of the unstrained bulk crystals in HSE06, plus any spin–orbit shift from r²SCAN in VASP, lined up by the atoms' potentials in each slab's middle, and followed to the interface along any field there.", "check_against_measurements": {"summary": "The valence offsets were compared with published measurements on 103 pairs, whatever face was measured, and the conduction offsets on 40, many of them derived from measured gaps. They were 0.91 and 0.93 eV off (root mean square). Half of the valence offsets were within 0.38 eV, but 19 missed by over 1 eV, and the worst by 3.9 eV. Sorted afterwards, those with a face that is said to be made neutral by a partly filled plane, or with a warning of a field, did no better than predicting no change, and those with a gap of over 6 eV were about 1.2 eV off. The work and the dipole are unchecked. About a fifth of the library was added after this comparison: most of its magnets, ordered alloys and semimetals, every crystal of over 24 atoms, and those with Pr, Nd or a noble gas.", "properties": {"valence offset": {"bar": "missed, with a mean error in a change of 0.92 eV, against a bar of 0.35 and 1.76 for predicting no change", "least_change_taken_as_resolved": "0.95 eV"}, "conduction offset": {"bar": "missed, with a mean error in a change of 0.70 eV, against a bar of 0.35 and 1.42 for predicting no change", "least_change_taken_as_resolved": "0.95 eV"}}}, "known_limit": "Our DFT code often warns that a k-mesh, which is shifted off Γ, lacks the crystal's symmetry. For 107 bulk crystals with that warning, the HSE06 gaps were within 0.1 eV of VASP's. Its effect on the slabs is untested.", "warnings": ["Nothing tests how far the two crystals would react in time, or whether this interface could be grown. Other faces, endings or oxygen contents can give very different values."], "caution": "Some of these results are doubtful; see the notes after them.", "substrate": {"formula": "Cs2ZrCl6", "space_group": "Fm-3m", "lattice_lengths_A": [10.317, 10.317, 10.317], "face": "(110)", "cells_in_the_ending": 1, "outer_planes_before_relaxing": "Cl₂, Cs₂ZrCl₂ at 1.7 Å (the cut goes through a plane of Cl₄, and leaves it partly filled, with Cl₂)", "on_the_relaxed_bare_face": "each element's outermost atom lies at a depth of 0.0 Å for Cl, 1.6 Å for Zr and 1.8 Å for Cs", "hse06_gap_eV": 4.92, "r2scan_rvv10_gap_without_spin_orbit_coupling_eV": 4.04, "spin_orbit_coupling_included": true, "bare_ionisation_energy_eV": 8.16, "bare_electron_affinity_eV": 3.23}, "film": {"formula": "HfO2", "space_group": "Pca2_1", "lattice_lengths_A": [5.223, 5.015, 5.037], "face": "(110)", "cells_in_the_ending": 1, "outer_planes_before_relaxing": "HfO₃, Hf at 0.4 Å, O at 0.9 Å, O at 1.3 Å", "on_the_relaxed_bare_face": "each element's outermost atom lies at a depth of 0.0 Å for O and 0.5 Å for Hf", "note": "The lattice lengths are the unstrained crystal's, and the bare levels the strained film's.", "hse06_gap_eV": 6.04, "r2scan_rvv10_gap_without_spin_orbit_coupling_eV": 4.95, "spin_orbit_coupling_included": true, "bare_ionisation_energy_eV": 7.22, "bare_electron_affinity_eV": 1.18}, "fit": "2 cells of HfO₂(110) on 1 of Cs₂ZrCl₆(110), with [1-10] along [1-10], in 75.3 Å² and 165 atoms; the film is strained by +2.4% and +0.8% in the plane and −0.8% along its normal", "values": {"valence_offset_eV": 0.77, "conduction_offset_eV": 1.89, "work_of_separation_J_per_m2": 0.43, "shortest_distance_across_A": 2.6, "interface_dipole_eV": -0.16, "alignment": "staggered (type II), with the lower conduction edge in Cs₂ZrCl₆ and the higher valence edge in HfO₂"}, "standard_errors": {}, "definitions": {"valence_offset_eV": "The film's valence edge less the substrate's.", "conduction_offset_eV": "The film's conduction edge less the substrate's.", "work_of_separation_J_per_m2": "The energy to part the interface into two relaxed slabs, with the film still strained.", "shortest_distance_across_A": "The shortest distance between an atom of the substrate and one of the film.", "interface_dipole_eV": "How far joining raises the film's levels against the substrate's, from where a common vacuum level puts them."}, "search": ["the learned potential PET-MAD, with D3's dispersion, relaxed 32 placings of 2 pairs of endings, and has a work of separation of 0.48 J/m² for this one", "Cs₂ZrCl₆ ends, before relaxing and in one cell of its face, in Cl₂, Cs₂ZrCl₂ at 1.7 Å (the cut goes through a plane of Cl₄, and leaves it partly filled, with Cl₂)", "HfO₂ ends, before relaxing and in one cell of its face, in HfO₃, Hf at 0.4 Å, O at 0.9 Å, O at 1.3 Å"], "other_endings": ["in the same DFT with HfO₂ ending in O, Hf₂O at 0.6 Å, O₂ at 0.9 Å, HfO₃ at 2.4 Å, which ranks 0.18 J/m² behind: valence offset +0.95 eV, conduction offset +2.07 eV, dipole +0.16 eV and work of separation 0.40 J/m², with a bare ionisation energy of 7.37 eV for HfO₂ and Hf–Cl nearest across (its joined cell's furthest atom, of O, moved 0.58 Å)"], "bonding": "shortest distance across 2.60 Å (Hf–Cl, the film's atom first); contacts within 1.17 times their covalent radii and 0.7 Å of both atoms' shortest: Hf–Cl 2.7 per nm² at 2.60–2.67 Å, O–Cs 4.0 per nm² at 2.89–3.53 Å", "structure": {"cell_A": [[7.295, 0.0, 0.0], [0.0, 10.317, 0.0], [0.0, 0.0, 50.4]], "symbols": "Cl Cl Cs Cs Zr Cl Cl Cl Cl Cl Cl Cs Cs Zr Cl Cl Cl Cl Cl Cl Cs Cs Zr Cl Cl Cl Cl Cl Cl Cs Cs Zr Cl Cl Cl Cl Cl Cl Cs Cs Zr Cl Cl Cl Cl O O O Hf Hf O O Hf Hf O O O O O O Hf Hf O O Hf Hf O O O O O O Hf Hf O O Hf Hf O O O O O O Hf Hf O O Hf Hf O O O O O O Hf Hf O O Hf Hf O O O O O O Hf Hf O O Hf Hf O O O O O O Hf Hf O O Hf Hf O O O O O O Hf Hf O O Hf Hf O O O O O O Hf Hf O O Hf Hf O O O O O O Hf Hf O O Hf Hf O O O", "substrate_atoms": 45, "positions_from_the_learned_potential_A": [[5.49, 0.0, 7.04], [1.79, 10.31, 7.03], [3.65, 2.44, 8.87], [3.65, 7.87, 8.85], [7.29, 0.0, 8.68], [7.29, 7.84, 8.76], [7.29, 2.48, 8.76], [1.71, 10.32, 10.51], [5.58, 10.31, 10.51], [1.92, 5.16, 10.65], [5.38, 5.15, 10.66], [0.0, 7.76, 12.4], [0.0, 2.56, 12.4], [3.65, 5.16, 12.43], [3.64, 2.69, 12.45], [3.65, 7.63, 12.44], [5.4, 5.16, 14.18], [1.9, 5.16, 14.18], [5.55, 10.32, 14.32], [1.75, 10.32, 14.32], [3.65, 2.58, 16.07], [3.65, 7.74, 16.07], [0.0, 0.0, 16.07], [0.0, 7.84, 16.07], [0.0, 2.47, 16.07], [1.75, 0.0, 17.82], [5.55, 0.0, 17.82], [1.9, 5.16, 17.97], [5.4, 5.16, 17.97], [0.0, 7.68, 19.63], [0.0, 2.64, 19.64], [3.65, 5.15, 19.73], [3.67, 2.69, 19.71], [3.64, 7.6, 19.79], [5.38, 5.12, 21.52], [1.91, 5.08, 21.51], [5.61, 0.04, 21.44], [1.78, 0.08, 21.38], [3.69, 2.57, 23.46], [3.53, 7.21, 24.06], [0.08, 10.26, 23.07], [0.1, 7.82, 23.18], [7.29, 2.36, 23.5], [2.07, 10.2, 24.68], [5.41, 10.03, 24.73], [2.54, 3.3, 43.37], [6.94, 5.6, 43.34], [2.45, 6.0, 43.17], [4.13, 2.11, 42.91], [0.77, 2.0, 42.88], [6.04, 2.96, 42.86], [4.55, 5.43, 42.04], [2.57, 4.66, 41.64], [6.39, 4.68, 41.63], [0.87, 3.39, 41.3], [3.75, 2.88, 41.17], [0.82, 5.98, 41.17], [6.04, 3.36, 39.83], [3.14, 5.4, 39.79], [5.92, 5.95, 39.66], [0.43, 2.1, 39.51], [4.26, 2.05, 39.36], [2.27, 2.82, 38.94], [0.76, 5.39, 38.46], [6.11, 4.65, 37.99], [2.58, 4.66, 37.86], [4.41, 3.38, 37.73], [7.19, 2.82, 37.63], [4.28, 5.95, 37.6], [2.25, 3.37, 36.21], [6.63, 5.41, 36.18], [2.12, 5.95, 36.08], [3.96, 2.08, 35.95], [0.44, 2.07, 35.82], [5.76, 2.82, 35.35], [4.26, 5.39, 34.87], [2.31, 4.65, 34.4], [6.08, 4.66, 34.28], [0.62, 3.38, 34.14], [3.39, 2.82, 34.04], [0.48, 5.95, 34.01], [5.75, 3.37, 32.62], [2.84, 5.41, 32.59], [5.62, 5.95, 32.49], [0.16, 2.08, 32.36], [3.93, 2.07, 32.23], [1.97, 2.83, 31.79], [0.47, 5.41, 31.28], [5.78, 4.63, 30.86], [2.3, 4.68, 30.72], [4.11, 3.38, 30.58], [6.9, 2.84, 30.45], [4.0, 5.94, 30.39], [1.94, 3.38, 29.06], [6.29, 5.46, 29.05], [1.87, 5.95, 28.92], [3.64, 2.06, 28.6], [0.15, 2.04, 28.6], [5.46, 2.87, 28.19], [3.99, 5.53, 27.3], [1.95, 4.55, 27.36], [5.92, 4.68, 27.32], [0.28, 3.41, 27.07], [3.08, 2.99, 26.84], [0.23, 5.86, 26.84], [2.54, 8.46, 43.37], [6.94, 0.44, 43.34], [2.45, 0.85, 43.17], [4.13, 7.26, 42.91], [0.77, 7.16, 42.88], [6.04, 8.12, 42.86], [4.55, 0.28, 42.04], [2.57, 9.82, 41.64], [6.39, 9.83, 41.63], [0.87, 8.55, 41.3], [3.75, 8.04, 41.17], [0.82, 0.82, 41.17], [6.04, 8.52, 39.83], [3.14, 0.24, 39.79], [5.92, 0.8, 39.66], [0.43, 7.26, 39.51], [4.26, 7.21, 39.36], [2.27, 7.98, 38.94], [0.76, 0.24, 38.46], [6.11, 9.81, 37.99], [2.58, 9.82, 37.86], [4.41, 8.54, 37.73], [7.19, 7.98, 37.63], [4.28, 0.79, 37.6], [2.25, 8.52, 36.21], [6.63, 0.26, 36.18], [2.12, 0.79, 36.08], [3.96, 7.24, 35.95], [0.44, 7.23, 35.82], [5.76, 7.98, 35.35], [4.26, 0.24, 34.87], [2.31, 9.81, 34.4], [6.08, 9.82, 34.28], [0.62, 8.54, 34.14], [3.39, 7.98, 34.04], [0.48, 0.79, 34.01], [5.75, 8.52, 32.62], [2.84, 0.26, 32.59], [5.62, 0.79, 32.49], [0.16, 7.24, 32.36], [3.93, 7.23, 32.23], [1.97, 7.98, 31.79], [0.46, 0.25, 31.28], [5.78, 9.79, 30.85], [2.29, 9.83, 30.71], [4.11, 8.54, 30.56], [6.9, 7.99, 30.43], [3.97, 0.8, 30.41], [1.94, 8.54, 29.05], [6.24, 0.31, 29.06], [1.85, 0.79, 28.93], [3.64, 7.26, 28.59], [0.18, 7.25, 28.59], [5.48, 7.99, 28.16], [3.96, 0.35, 27.46], [1.96, 9.76, 27.29], [5.9, 9.82, 27.27], [0.29, 8.58, 27.07], [3.07, 8.12, 26.87], [0.19, 0.73, 26.94]], "relaxed_positions_A": [[5.49, 0.0, 7.04], [1.79, 10.31, 7.03], [3.65, 2.44, 8.87], [3.65, 7.87, 8.85], [7.29, 0.0, 8.68], [7.29, 7.84, 8.76], [7.29, 2.48, 8.76], [1.71, 10.32, 10.51], [5.58, 10.31, 10.51], [1.92, 5.16, 10.65], [5.38, 5.15, 10.66], [0.0, 7.76, 12.4], [0.0, 2.56, 12.4], [3.65, 5.16, 12.43], [3.64, 2.69, 12.45], [3.65, 7.63, 12.44], [5.4, 5.16, 14.18], [1.9, 5.16, 14.18], [5.55, 10.32, 14.32], [1.75, 10.32, 14.32], [3.65, 2.58, 16.07], [3.65, 7.74, 16.07], [0.0, 0.0, 16.07], [0.0, 7.84, 16.07], [0.0, 2.47, 16.07], [1.75, 0.0, 17.82], [5.55, 0.0, 17.82], [1.9, 5.16, 17.97], [5.4, 5.16, 17.97], [-0.0, 7.67, 19.65], [-0.01, 2.63, 19.67], [3.65, 5.15, 19.74], [3.66, 2.68, 19.7], [3.64, 7.6, 19.77], [5.38, 5.11, 21.52], [1.9, 5.08, 21.51], [5.58, 0.0, 21.41], [1.74, 0.05, 21.35], [3.64, 2.56, 23.6], [3.52, 7.15, 24.17], [0.05, 10.22, 23.07], [0.07, 7.78, 23.16], [7.26, 2.33, 23.44], [2.03, 10.16, 24.65], [5.39, 10.01, 24.71], [2.56, 3.32, 43.34], [6.95, 5.62, 43.32], [2.46, 6.03, 43.15], [4.14, 2.13, 42.89], [0.79, 2.02, 42.86], [6.06, 2.98, 42.84], [4.56, 5.45, 42.02], [2.58, 4.68, 41.62], [6.4, 4.7, 41.61], [0.89, 3.41, 41.28], [3.77, 2.9, 41.15], [0.83, 6.0, 41.15], [6.05, 3.38, 39.8], [3.15, 5.42, 39.76], [5.94, 5.98, 39.64], [0.45, 2.12, 39.48], [4.27, 2.07, 39.34], [2.28, 2.84, 38.92], [0.78, 5.41, 38.44], [6.12, 4.67, 37.96], [2.59, 4.68, 37.84], [4.43, 3.4, 37.71], [7.2, 2.84, 37.61], [4.29, 5.97, 37.58], [2.26, 3.39, 36.19], [6.65, 5.43, 36.16], [2.13, 5.97, 36.06], [3.97, 2.1, 35.93], [0.45, 2.09, 35.8], [5.78, 2.84, 35.33], [4.28, 5.41, 34.85], [2.33, 4.67, 34.38], [6.09, 4.68, 34.25], [0.63, 3.4, 34.12], [3.4, 2.84, 34.02], [0.5, 5.97, 33.99], [5.76, 3.39, 32.6], [2.85, 5.43, 32.57], [5.63, 5.97, 32.47], [0.18, 2.1, 32.34], [3.95, 2.09, 32.21], [1.98, 2.84, 31.76], [0.48, 5.41, 31.26], [5.79, 4.65, 30.85], [2.31, 4.69, 30.7], [4.12, 3.4, 30.55], [6.91, 2.84, 30.43], [4.01, 5.96, 30.37], [1.97, 3.39, 29.03], [6.3, 5.47, 29.03], [1.88, 5.97, 28.9], [3.66, 2.09, 28.59], [0.15, 2.06, 28.58], [5.47, 2.88, 28.16], [4.0, 5.55, 27.29], [1.96, 4.56, 27.34], [5.92, 4.69, 27.31], [0.29, 3.43, 27.06], [3.1, 3.02, 26.8], [0.22, 5.88, 26.82], [2.56, 8.48, 43.34], [6.95, 0.46, 43.32], [2.46, 0.87, 43.15], [4.14, 7.28, 42.89], [0.79, 7.18, 42.86], [6.06, 8.14, 42.84], [4.56, 0.3, 42.02], [2.58, 9.84, 41.62], [6.4, 9.85, 41.61], [0.89, 8.57, 41.28], [3.77, 8.06, 41.15], [0.83, 0.85, 41.15], [6.05, 8.54, 39.8], [3.15, 0.26, 39.76], [5.94, 0.82, 39.64], [0.45, 7.28, 39.48], [4.27, 7.23, 39.34], [2.28, 8.0, 38.92], [0.78, 0.26, 38.44], [6.12, 9.83, 37.96], [2.59, 9.84, 37.84], [4.43, 8.56, 37.71], [7.2, 8.0, 37.61], [4.29, 0.81, 37.58], [2.26, 8.55, 36.19], [6.65, 0.28, 36.16], [2.13, 0.81, 36.06], [3.97, 7.26, 35.93], [0.45, 7.25, 35.8], [5.78, 8.0, 35.33], [4.28, 0.26, 34.85], [2.33, 9.83, 34.38], [6.09, 9.84, 34.25], [0.63, 8.56, 34.12], [3.4, 8.0, 34.02], [0.5, 0.81, 33.99], [5.76, 8.55, 32.6], [2.85, 0.28, 32.57], [5.63, 0.81, 32.47], [0.18, 7.26, 32.34], [3.95, 7.25, 32.21], [1.99, 7.99, 31.76], [0.48, 0.25, 31.27], [5.79, 9.81, 30.83], [2.3, 9.85, 30.69], [4.13, 8.55, 30.53], [6.91, 8.0, 30.41], [3.99, 0.82, 30.38], [1.96, 8.56, 29.04], [6.25, 0.32, 29.04], [1.85, 0.81, 28.92], [3.65, 7.28, 28.59], [0.19, 7.26, 28.57], [5.5, 8.0, 28.14], [3.97, 0.37, 27.44], [1.97, 9.78, 27.29], [5.9, 9.83, 27.26], [0.3, 8.6, 27.06], [3.09, 8.15, 26.85], [0.18, 0.75, 26.9]], "largest_force_eV_per_A": 0.066}, "notes_on_the_results": {"warnings": ["Cs₂ZrCl₆'s bare levels, and so the dipole, are those of its partly filled plane, and may be far from a real surface's. So may the line-up, where the crystals hardly bond."]}, "run_times": ["structure search with the learned potential PET-MAD and D3 (165 atoms): 635 s on 16 vCPUs (AMD EPYC).", "r²SCAN+rVV10 potentials and edges of a bulk crystal in our DFT code, 2 runs (9 to 12 atoms): 8 to 10 s each on 16 vCPUs (AMD EPYC, Intel Xeon).", "HSE06 band edges of a bulk crystal in our DFT code, 2 runs (9 to 12 atoms): 10 to 11 s each on 16 vCPUs (AMD EPYC).", "r²SCAN+rVV10 relaxation of a slab in our DFT code, 5 runs (45 to 165 atoms): 29 to 648 s each on 16 vCPUs (AMD EPYC).", "r²SCAN+rVV10 single point of a slab in our DFT code, 5 runs (45 to 165 atoms): 25 to 279 s each on 16 vCPUs (AMD EPYC)."]}